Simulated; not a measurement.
{"series": "Diffusion of Cl along grain boundaries of W (bcc)", "what_changes": "the boundary", "about": "These values are gathered from the members' own records, and the series may have further members that aren't given here. A pair of members is compared in the methods that have both. The methods disagree on it if two put it in opposite orders, each by more than any stated margin, and it's otherwise too close to tell if one is within that margin. Signs are counted likewise. A percentage is null where the mean size is within the margin. Agreement between methods doesn't show that they're right.", "quantities": [{"quantity": "activation energy in the easiest direction, in eV", "methods_and_checks": ["r²SCAN forms and saddles in the DFT code, from a learned potential's search, with the other methods as single points on those structures, scaled to their own lattices. They're at 0 K, with one defect in a small periodic cell. Each activation energy counts from the lowest state in its own cell, so a boundary that binds the mover can have a higher one than the crystal and still carry more. H, B, C, N and O were made to travel only as interstitials. This sort missed its lab check, of activation energies in metals. Differences between guests in one metal were off by 0.41 eV, or 148% of their measured size. Differences between metals' self-diffusion were off by 0.50 eV, or 54% of their measured size. Most guests' measurements are of the triple product, which includes segregation, and were compared with the route's top over the guest in the perfect crystal. The median of three of our higher-energy boundaries stood for a polycrystal. Each was taken in its easiest direction, though a real polycrystal needs the harder ones too."], "members": [{"member": "Σ3 (112)[1-10] symmetric tilt boundary", "note": "For Cl as an interstitial, or on a site beside an interstitial W atom, at the boundary: the host can rebuild around it into a structure that is 0.06 eV lower in r²SCAN, at the relaxations' settings. That was set aside, so its forms here are only metastable, and a route through rebuilt ones might have a lower top.", "r²SCAN": 3.33, "PBEsol": 3.31, "RPBE": 3.27}, {"member": "Σ3 (110) twist boundary", "r²SCAN": 3.44, "PBEsol": 3.5, "RPBE": 3.36}, {"member": "Σ5 (310)[001] symmetric tilt boundary", "r²SCAN": 1.48, "PBEsol": 1.3, "RPBE": 1.44}, {"member": "Σ13 (510)[001] symmetric tilt boundary", "r²SCAN": 1.69, "PBEsol": 1.6, "RPBE": 1.62}, {"member": "Σ7 (321)[-111] symmetric tilt boundary", "r²SCAN": 0.63, "PBEsol": 0.6, "RPBE": 0.56}, {"member": "Σ13 (431)[-111] symmetric tilt boundary", "r²SCAN": 0.93, "PBEsol": 0.86, "RPBE": 0.85}, {"member": "Σ11 (332)[1-10] symmetric tilt boundary", "r²SCAN": 1.2, "PBEsol": 1.1, "RPBE": 1.13}, {"member": "Σ3 (111)[1-10] symmetric tilt boundary", "r²SCAN": 1.67, "PBEsol": 1.8, "RPBE": 1.47}, {"member": "Σ11 (113)[1-10] symmetric tilt boundary", "r²SCAN": 1.27, "PBEsol": 1.25, "RPBE": 1.18}, {"member": "Σ9 (114)[1-10] symmetric tilt boundary", "r²SCAN": 1.63, "PBEsol": 1.52, "RPBE": 1.53}, {"member": "Σ19 (116)[1-10] symmetric tilt boundary", "note": "For Cl in place of W, with one W vacancy, at the boundary: in this narrow cell it can travel through its periodic image, by a closed row of displaced atoms or by leaving a part of itself behind, which is no lone defect's route. Such forms, and the hops whose proposed paths do so, were set aside. ", "r²SCAN": 1.3, "PBEsol": 1.25, "RPBE": 1.28}, {"member": "Σ17 (530)[001] symmetric tilt boundary", "note": "For Cl as an interstitial, or on a site beside an interstitial W atom, at the boundary: its highest hop along [001] moves 6 atoms at once, by 9.2 Å in all, in a cell only 9.5 Å wide, so its barrier may depend on that width.", "r²SCAN": 1.89, "PBEsol": 1.78, "RPBE": 1.78}, {"member": "Σ5 (210)[001] symmetric tilt boundary", "note": "For Cl in place of W, with one W vacancy, at the boundary: in this narrow cell it can travel through its periodic image, by a closed row of displaced atoms or by leaving a part of itself behind, which is no lone defect's route. Such forms, and the hops whose proposed paths do so, were set aside. For Cl as an interstitial, or on a site beside an interstitial W atom, at the boundary: in this narrow cell it can travel through its periodic image, by a closed row of displaced atoms or by leaving a part of itself behind, which is no lone defect's route. Such forms, and the hops whose proposed paths do so, were set aside. ", "r²SCAN": 1.58, "PBEsol": 1.48, "RPBE": 1.46}], "agreement": {"margin": 0.05, "all methods": {"on_each_member's_sign": {"agree": 13, "disagree": 0}, "on_each_pair's_order": {"agree": 67, "disagree": 2, "too_close_to_tell": 9}}, "PBEsol against r²SCAN": {"on_each_member's_sign": {"agree": 13, "disagree": 0}, "on_each_pair's_order": {"agree": 71, "disagree": 0, "too_close_to_tell": 7}, "mean_difference": -0.0531, "mean_absolute_difference_as_percent_of_the_mean_size": 4.9, "mean_absolute_difference_in_changes_between_members_as_percent_of_their_mean_size": 10.3}, "RPBE against r²SCAN": {"on_each_member's_sign": {"agree": 13, "disagree": 0}, "on_each_pair's_order": {"agree": 70, "disagree": 0, "too_close_to_tell": 8}, "mean_difference": -0.0854, "mean_absolute_difference_as_percent_of_the_mean_size": 5.0, "mean_absolute_difference_in_changes_between_members_as_percent_of_their_mean_size": 5.4}}}, {"quantity": "segregation energy of the lowest state, in eV (negative where it's bound)", "methods_and_checks": ["r²SCAN forms and saddles in the DFT code, from a learned potential's search, with the other methods as single points on those structures, scaled to their own lattices. They're at 0 K, with one defect in a small periodic cell. Each activation energy counts from the lowest state in its own cell, so a boundary that binds the mover can have a higher one than the crystal and still carry more. H, B, C, N and O were made to travel only as interstitials. This sort missed its lab check, of activation energies in metals. Differences between guests in one metal were off by 0.41 eV, or 148% of their measured size. Differences between metals' self-diffusion were off by 0.50 eV, or 54% of their measured size. Most guests' measurements are of the triple product, which includes segregation, and were compared with the route's top over the guest in the perfect crystal. The median of three of our higher-energy boundaries stood for a polycrystal. Each was taken in its easiest direction, though a real polycrystal needs the harder ones too."], "members": [{"member": "Σ3 (112)[1-10] symmetric tilt boundary", "note": "For Cl as an interstitial, or on a site beside an interstitial W atom, at the boundary: the host can rebuild around it into a structure that is 0.06 eV lower in r²SCAN, at the relaxations' settings. That was set aside, so its forms here are only metastable, and a route through rebuilt ones might have a lower top.", "r²SCAN": -0.87, "PBEsol": -0.69, "RPBE": -0.76}, {"member": "Σ3 (110) twist boundary", "r²SCAN": -0.78, "PBEsol": -0.62, "RPBE": -0.68}, {"member": "Σ5 (310)[001] symmetric tilt boundary", "r²SCAN": -2.34, "PBEsol": -2.03, "RPBE": -2.06}, {"member": "Σ13 (510)[001] symmetric tilt boundary", "r²SCAN": -3.36, "PBEsol": -2.9, "RPBE": -2.94}, {"member": "Σ7 (321)[-111] symmetric tilt boundary", "r²SCAN": -2.68, "PBEsol": -2.37, "RPBE": -2.23}, {"member": "Σ13 (431)[-111] symmetric tilt boundary", "r²SCAN": -2.31, "PBEsol": -1.98, "RPBE": -1.86}, {"member": "Σ11 (332)[1-10] symmetric tilt boundary", "r²SCAN": -2.31, "PBEsol": -1.96, "RPBE": -1.94}, {"member": "Σ3 (111)[1-10] symmetric tilt boundary", "r²SCAN": -2.49, "PBEsol": -2.16, "RPBE": -2.0}, {"member": "Σ11 (113)[1-10] symmetric tilt boundary", "r²SCAN": -3.27, "PBEsol": -2.86, "RPBE": -2.79}, {"member": "Σ9 (114)[1-10] symmetric tilt boundary", "r²SCAN": -3.21, "PBEsol": -2.85, "RPBE": -2.73}, {"member": "Σ19 (116)[1-10] symmetric tilt boundary", "note": "For Cl in place of W, with one W vacancy, at the boundary: in this narrow cell it can travel through its periodic image, by a closed row of displaced atoms or by leaving a part of itself behind, which is no lone defect's route. Such forms, and the hops whose proposed paths do so, were set aside. ", "r²SCAN": -3.82, "PBEsol": -3.49, "RPBE": -3.34}, {"member": "Σ17 (530)[001] symmetric tilt boundary", "note": "For Cl as an interstitial, or on a site beside an interstitial W atom, at the boundary: its highest hop along [001] moves 6 atoms at once, by 9.2 Å in all, in a cell only 9.5 Å wide, so its barrier may depend on that width.", "r²SCAN": -2.8, "PBEsol": -2.34, "RPBE": -2.41}, {"member": "Σ5 (210)[001] symmetric tilt boundary", "note": "For Cl in place of W, with one W vacancy, at the boundary: in this narrow cell it can travel through its periodic image, by a closed row of displaced atoms or by leaving a part of itself behind, which is no lone defect's route. Such forms, and the hops whose proposed paths do so, were set aside. For Cl as an interstitial, or on a site beside an interstitial W atom, at the boundary: in this narrow cell it can travel through its periodic image, by a closed row of displaced atoms or by leaving a part of itself behind, which is no lone defect's route. Such forms, and the hops whose proposed paths do so, were set aside. ", "r²SCAN": -3.37, "PBEsol": -2.93, "RPBE": -2.92}], "agreement": {"margin": 0.05, "all methods": {"on_each_member's_sign": {"agree": 13, "disagree": 0}, "on_each_pair's_order": {"agree": 69, "disagree": 1, "too_close_to_tell": 8}}, "PBEsol against r²SCAN": {"on_each_member's_sign": {"agree": 13, "disagree": 0}, "on_each_pair's_order": {"agree": 70, "disagree": 0, "too_close_to_tell": 8}, "mean_difference": 0.341, "mean_absolute_difference_as_percent_of_the_mean_size": 13.2, "mean_absolute_difference_in_changes_between_members_as_percent_of_their_mean_size": 10.3}, "RPBE against r²SCAN": {"on_each_member's_sign": {"agree": 13, "disagree": 0}, "on_each_pair's_order": {"agree": 73, "disagree": 1, "too_close_to_tell": 4}, "mean_difference": 0.381, "mean_absolute_difference_as_percent_of_the_mean_size": 14.7, "mean_absolute_difference_in_changes_between_members_as_percent_of_their_mean_size": 13.7}}}, {"quantity": "activation energy in the easiest direction less the perfect crystal's, in eV", "methods_and_checks": ["r²SCAN forms and saddles in the DFT code, from a learned potential's search, with the other methods as single points on those structures, scaled to their own lattices. They're at 0 K, with one defect in a small periodic cell. Each activation energy counts from the lowest state in its own cell, so a boundary that binds the mover can have a higher one than the crystal and still carry more. H, B, C, N and O were made to travel only as interstitials. This sort missed its lab check, of activation energies in metals. Differences between guests in one metal were off by 0.41 eV, or 148% of their measured size. Differences between metals' self-diffusion were off by 0.50 eV, or 54% of their measured size. Most guests' measurements are of the triple product, which includes segregation, and were compared with the route's top over the guest in the perfect crystal. The median of three of our higher-energy boundaries stood for a polycrystal. Each was taken in its easiest direction, though a real polycrystal needs the harder ones too."], "members": [{"member": "Σ3 (112)[1-10] symmetric tilt boundary", "note": "For Cl as an interstitial, or on a site beside an interstitial W atom, at the boundary: the host can rebuild around it into a structure that is 0.06 eV lower in r²SCAN, at the relaxations' settings. That was set aside, so its forms here are only metastable, and a route through rebuilt ones might have a lower top.", "r²SCAN": -0.64, "PBEsol": -0.71, "RPBE": -0.6}, {"member": "Σ3 (110) twist boundary", "r²SCAN": -0.54, "PBEsol": -0.53, "RPBE": -0.51}, {"member": "Σ5 (310)[001] symmetric tilt boundary", "r²SCAN": -2.5, "PBEsol": -2.73, "RPBE": -2.43}, {"member": "Σ13 (510)[001] symmetric tilt boundary", "r²SCAN": -2.29, "PBEsol": -2.42, "RPBE": -2.26}, {"member": "Σ7 (321)[-111] symmetric tilt boundary", "r²SCAN": -3.34, "PBEsol": -3.42, "RPBE": -3.31}, {"member": "Σ13 (431)[-111] symmetric tilt boundary", "r²SCAN": -3.04, "PBEsol": -3.16, "RPBE": -3.02}, {"member": "Σ11 (332)[1-10] symmetric tilt boundary", "r²SCAN": -2.78, "PBEsol": -2.92, "RPBE": -2.75}, {"member": "Σ3 (111)[1-10] symmetric tilt boundary", "r²SCAN": -2.31, "PBEsol": -2.22, "RPBE": -2.4}, {"member": "Σ11 (113)[1-10] symmetric tilt boundary", "r²SCAN": -2.71, "PBEsol": -2.78, "RPBE": -2.69}, {"member": "Σ9 (114)[1-10] symmetric tilt boundary", "r²SCAN": -2.35, "PBEsol": -2.5, "RPBE": -2.34}, {"member": "Σ19 (116)[1-10] symmetric tilt boundary", "note": "For Cl in place of W, with one W vacancy, at the boundary: in this narrow cell it can travel through its periodic image, by a closed row of displaced atoms or by leaving a part of itself behind, which is no lone defect's route. Such forms, and the hops whose proposed paths do so, were set aside. ", "r²SCAN": -2.68, "PBEsol": -2.77, "RPBE": -2.6}, {"member": "Σ17 (530)[001] symmetric tilt boundary", "note": "For Cl as an interstitial, or on a site beside an interstitial W atom, at the boundary: its highest hop along [001] moves 6 atoms at once, by 9.2 Å in all, in a cell only 9.5 Å wide, so its barrier may depend on that width.", "r²SCAN": -2.09, "PBEsol": -2.24, "RPBE": -2.1}, {"member": "Σ5 (210)[001] symmetric tilt boundary", "note": "For Cl in place of W, with one W vacancy, at the boundary: in this narrow cell it can travel through its periodic image, by a closed row of displaced atoms or by leaving a part of itself behind, which is no lone defect's route. Such forms, and the hops whose proposed paths do so, were set aside. For Cl as an interstitial, or on a site beside an interstitial W atom, at the boundary: in this narrow cell it can travel through its periodic image, by a closed row of displaced atoms or by leaving a part of itself behind, which is no lone defect's route. Such forms, and the hops whose proposed paths do so, were set aside. ", "r²SCAN": -2.4, "PBEsol": -2.54, "RPBE": -2.42}], "agreement": {"margin": 0.05, "all methods": {"on_each_member's_sign": {"agree": 13, "disagree": 0}, "on_each_pair's_order": {"agree": 68, "disagree": 2, "too_close_to_tell": 8}}, "PBEsol against r²SCAN": {"on_each_member's_sign": {"agree": 13, "disagree": 0}, "on_each_pair's_order": {"agree": 71, "disagree": 0, "too_close_to_tell": 7}, "mean_difference": -0.0977, "mean_absolute_difference_as_percent_of_the_mean_size": 5.0, "mean_absolute_difference_in_changes_between_members_as_percent_of_their_mean_size": 10.1}, "RPBE against r²SCAN": {"on_each_member's_sign": {"agree": 13, "disagree": 0}, "on_each_pair's_order": {"agree": 71, "disagree": 0, "too_close_to_tell": 7}, "mean_difference": 0.0185, "mean_absolute_difference_as_percent_of_the_mean_size": 1.6, "mean_absolute_difference_in_changes_between_members_as_percent_of_their_mean_size": 5.2}}}, {"quantity": "activation energy of that mover's dilute flux in the easiest direction less the perfect crystal's, in eV (with the segregation energy counted)", "methods_and_checks": ["r²SCAN forms and saddles in the DFT code, from a learned potential's search, with the other methods as single points on those structures, scaled to their own lattices. They're at 0 K, with one defect in a small periodic cell. Each activation energy counts from the lowest state in its own cell, so a boundary that binds the mover can have a higher one than the crystal and still carry more. H, B, C, N and O were made to travel only as interstitials. This sort missed its lab check, of activation energies in metals. Differences between guests in one metal were off by 0.41 eV, or 148% of their measured size. Differences between metals' self-diffusion were off by 0.50 eV, or 54% of their measured size. Most guests' measurements are of the triple product, which includes segregation, and were compared with the route's top over the guest in the perfect crystal. The median of three of our higher-energy boundaries stood for a polycrystal. Each was taken in its easiest direction, though a real polycrystal needs the harder ones too."], "members": [{"member": "Σ3 (112)[1-10] symmetric tilt boundary", "note": "For Cl as an interstitial, or on a site beside an interstitial W atom, at the boundary: the host can rebuild around it into a structure that is 0.06 eV lower in r²SCAN, at the relaxations' settings. That was set aside, so its forms here are only metastable, and a route through rebuilt ones might have a lower top.", "r²SCAN": -1.51, "PBEsol": -1.41, "RPBE": -1.36}, {"member": "Σ3 (110) twist boundary", "r²SCAN": -1.32, "PBEsol": -1.15, "RPBE": -1.19}, {"member": "Σ5 (310)[001] symmetric tilt boundary", "r²SCAN": -4.83, "PBEsol": -4.76, "RPBE": -4.49}, {"member": "Σ13 (510)[001] symmetric tilt boundary", "r²SCAN": -5.65, "PBEsol": -5.32, "RPBE": -5.2}, {"member": "Σ7 (321)[-111] symmetric tilt boundary", "r²SCAN": -6.02, "PBEsol": -5.79, "RPBE": -5.54}, {"member": "Σ13 (431)[-111] symmetric tilt boundary", "r²SCAN": -5.35, "PBEsol": -5.14, "RPBE": -4.88}, {"member": "Σ11 (332)[1-10] symmetric tilt boundary", "r²SCAN": -5.08, "PBEsol": -4.89, "RPBE": -4.68}, {"member": "Σ3 (111)[1-10] symmetric tilt boundary", "r²SCAN": -4.8, "PBEsol": -4.39, "RPBE": -4.4}, {"member": "Σ11 (113)[1-10] symmetric tilt boundary", "r²SCAN": -5.98, "PBEsol": -5.64, "RPBE": -5.48}, {"member": "Σ9 (114)[1-10] symmetric tilt boundary", "r²SCAN": -5.56, "PBEsol": -5.35, "RPBE": -5.07}, {"member": "Σ19 (116)[1-10] symmetric tilt boundary", "note": "For Cl in place of W, with one W vacancy, at the boundary: in this narrow cell it can travel through its periodic image, by a closed row of displaced atoms or by leaving a part of itself behind, which is no lone defect's route. Such forms, and the hops whose proposed paths do so, were set aside. ", "r²SCAN": -6.5, "PBEsol": -6.26, "RPBE": -5.94}, {"member": "Σ17 (530)[001] symmetric tilt boundary", "note": "For Cl as an interstitial, or on a site beside an interstitial W atom, at the boundary: its highest hop along [001] moves 6 atoms at once, by 9.2 Å in all, in a cell only 9.5 Å wide, so its barrier may depend on that width.", "r²SCAN": -4.89, "PBEsol": -4.59, "RPBE": -4.51}, {"member": "Σ5 (210)[001] symmetric tilt boundary", "note": "For Cl in place of W, with one W vacancy, at the boundary: in this narrow cell it can travel through its periodic image, by a closed row of displaced atoms or by leaving a part of itself behind, which is no lone defect's route. Such forms, and the hops whose proposed paths do so, were set aside. For Cl as an interstitial, or on a site beside an interstitial W atom, at the boundary: in this narrow cell it can travel through its periodic image, by a closed row of displaced atoms or by leaving a part of itself behind, which is no lone defect's route. Such forms, and the hops whose proposed paths do so, were set aside. ", "r²SCAN": -5.77, "PBEsol": -5.47, "RPBE": -5.33}], "agreement": {"margin": 0.05, "all methods": {"on_each_member's_sign": {"agree": 13, "disagree": 0}, "on_each_pair's_order": {"agree": 74, "disagree": 1, "too_close_to_tell": 3}}, "PBEsol against r²SCAN": {"on_each_member's_sign": {"agree": 13, "disagree": 0}, "on_each_pair's_order": {"agree": 74, "disagree": 1, "too_close_to_tell": 3}, "mean_difference": 0.238, "mean_absolute_difference_as_percent_of_the_mean_size": 4.9, "mean_absolute_difference_in_changes_between_members_as_percent_of_their_mean_size": 7.0}, "RPBE against r²SCAN": {"on_each_member's_sign": {"agree": 13, "disagree": 0}, "on_each_pair's_order": {"agree": 75, "disagree": 0, "too_close_to_tell": 3}, "mean_difference": 0.399, "mean_absolute_difference_as_percent_of_the_mean_size": 8.2, "mean_absolute_difference_in_changes_between_members_as_percent_of_their_mean_size": 8.6}}}]}